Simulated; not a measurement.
{"series": "Selective deposition: RuO₄ [ruthenium tetroxide] on a layer of EtI [iodoethane] on each surface", "what_changes": "the surface", "about": "These values are gathered from the members' own records, and the series may have further members that aren't given here. A pair of members is compared in the methods that have both. The methods disagree on it if two put it in opposite orders, each by more than any stated margin, and it's otherwise too close to tell if one is within that margin. Signs are counted likewise. A percentage is null where the mean size is within the margin. Agreement between methods doesn't show that they're right.", "quantities": [{"quantity": "the whole precursor's adsorption energy on the full layer, in eV", "methods_and_checks": ["Plane-wave PAW DFT on slabs in the DFT code. Learned potentials proposed the structures, r²SCAN+rVV10 converged them, and any other method is a single point on those. Energies have no zero-point terms. Each member has the fastest of its searched reactions, by transition-state theory at 250 °C and 10 Pa, so the sort can change along the series. A product can fall back until its by-product leaves, or until a further step uses it up, which is assumed to take a second. An H atom that splits off an arriving molecule on a metal is assumed not to return. The layer is one packing in a small periodic cell, on an ideal slab, and a missing molecule repeats in every cell. A real layer has a range of gaps, and boundaries and dirt, and can spread aside to make room. A co-reactant can also change it, as by hydrolysing a silane's remaining ligands. So these numbers don't say whether a real film grows. No barrier in a layer has been checked against a measurement. Forty cases on layers were searched again, from another seed and with twice the effort. In r²SCAN+rVV10, 76 bound states moved by 0.06 eV on average (5% of the binding), and three were lower by 0.2 to 0.9 eV. 126 reactions' tops moved by 0.15 eV (13% of their mean distance from the gas's level): 12 were lower by 0.2 to 1.3 eV, and 14 higher by 0.2 to 1.0. So the fastest rate at 250 °C moved over a hundredfold on 17 of 75 faces. Both searches share their potentials and their rules for sites, and can miss the same path. These are calculated steps on ideal slabs, and no forecast of whether or where a film grows, even where the methods agree. A rule that we built on such steps called 22 of 50 published cases of selective deposition rightly (44%), where always saying “no selectivity” gets 25."], "members": [{"member": "bare Cu(111)", "r²SCAN+rVV10": -3.02, "rev-vdW-DF2": -2.18, "optB88-vdW": -2.4}, {"member": "bare Ru(0001)", "r²SCAN+rVV10": -3.36, "rev-vdW-DF2": -2.93, "optB88-vdW": -3.17}, {"member": "bare TiN(100)", "note": "No sound bound state of the whole precursor was found."}], "agreement": {"margin": 0.1, "all methods": {"on_each_member's_sign": {"agree": 2, "disagree": 0}, "on_each_pair's_order": {"agree": 1, "disagree": 0}}, "rev-vdW-DF2 against r²SCAN+rVV10": {"on_each_member's_sign": {"agree": 2, "disagree": 0}, "on_each_pair's_order": {"agree": 1, "disagree": 0}, "mean_difference": 0.635, "mean_absolute_difference_as_percent_of_the_mean_size": 19.9, "mean_absolute_difference_in_changes_between_members_as_percent_of_their_mean_size": 120.6}, "optB88-vdW against r²SCAN+rVV10": {"on_each_member's_sign": {"agree": 2, "disagree": 0}, "on_each_pair's_order": {"agree": 1, "disagree": 0}, "mean_difference": 0.405, "mean_absolute_difference_as_percent_of_the_mean_size": 12.7, "mean_absolute_difference_in_changes_between_members_as_percent_of_their_mean_size": 126.5}}}, {"quantity": "the whole precursor's adsorption energy on the layer with one molecule missing, in eV", "methods_and_checks": ["Plane-wave PAW DFT on slabs in the DFT code. Learned potentials proposed the structures, r²SCAN+rVV10 converged them, and any other method is a single point on those. Energies have no zero-point terms. Each member has the fastest of its searched reactions, by transition-state theory at 250 °C and 10 Pa, so the sort can change along the series. A product can fall back until its by-product leaves, or until a further step uses it up, which is assumed to take a second. An H atom that splits off an arriving molecule on a metal is assumed not to return. The layer is one packing in a small periodic cell, on an ideal slab, and a missing molecule repeats in every cell. A real layer has a range of gaps, and boundaries and dirt, and can spread aside to make room. A co-reactant can also change it, as by hydrolysing a silane's remaining ligands. So these numbers don't say whether a real film grows. No barrier in a layer has been checked against a measurement. Forty cases on layers were searched again, from another seed and with twice the effort. In r²SCAN+rVV10, 76 bound states moved by 0.06 eV on average (5% of the binding), and three were lower by 0.2 to 0.9 eV. 126 reactions' tops moved by 0.15 eV (13% of their mean distance from the gas's level): 12 were lower by 0.2 to 1.3 eV, and 14 higher by 0.2 to 1.0. So the fastest rate at 250 °C moved over a hundredfold on 17 of 75 faces. Both searches share their potentials and their rules for sites, and can miss the same path. These are calculated steps on ideal slabs, and no forecast of whether or where a film grows, even where the methods agree. A rule that we built on such steps called 22 of 50 published cases of selective deposition rightly (44%), where always saying “no selectivity” gets 25."], "members": [{"member": "bare Cu(111)", "r²SCAN+rVV10": -3.74, "rev-vdW-DF2": -2.74, "optB88-vdW": -2.9}, {"member": "bare Ru(0001)", "r²SCAN+rVV10": -4.65, "rev-vdW-DF2": -4.07, "optB88-vdW": -4.21}, {"member": "bare TiN(100)", "note": "No sound bound state of the whole precursor was found, but a pose reacted as DFT relaxed it."}], "agreement": {"margin": 0.1, "all methods": {"on_each_member's_sign": {"agree": 2, "disagree": 0}, "on_each_pair's_order": {"agree": 1, "disagree": 0}}, "rev-vdW-DF2 against r²SCAN+rVV10": {"on_each_member's_sign": {"agree": 2, "disagree": 0}, "on_each_pair's_order": {"agree": 1, "disagree": 0}, "mean_difference": 0.79, "mean_absolute_difference_as_percent_of_the_mean_size": 18.8, "mean_absolute_difference_in_changes_between_members_as_percent_of_their_mean_size": 46.2}, "optB88-vdW against r²SCAN+rVV10": {"on_each_member's_sign": {"agree": 2, "disagree": 0}, "on_each_pair's_order": {"agree": 1, "disagree": 0}, "mean_difference": 0.64, "mean_absolute_difference_as_percent_of_the_mean_size": 15.3, "mean_absolute_difference_in_changes_between_members_as_percent_of_their_mean_size": 44.0}}}]}